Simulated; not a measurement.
{"formula": "Ba4Nb2TeO12", "space_group": "R3m", "property": "Bader charges", "method": {"name": "r²SCAN, with Bader's analysis of the density", "program": "our DFT code", "known_error": "In our tests on over 100 crystals, our DFT code's and VASP's mean charges of an element differed by 0.01 e in the median, and by about 0.3 e at most, in perchlorates, where our DFT code's match a calculation with all the electrons."}, "notes": ["Sites are numbered by element in the order of the structure's list, and are given only where an element's atoms differ by 0.05 e or more.", "A Bader charge is not an oxidation state: in a salt it's usually smaller, and in an alloy it also counts how the atoms share the space.", "Our own script averages the atoms' charges, and gives any maximum of the density on a bond between two like atoms of a non-metal or metalloid to those atoms.", "The values leave out spin–orbit coupling.", "The remaining notes are on the crystal's structure and ground state.", "In a wide-gap oxide of Ti, V, Nb, Ta, Mo or W, the gap in r²SCAN is typically 0 to 15% below the measured edge of absorption, by our tests."], "structure": {"cell": {"a": 5.793, "c": 28.393}, "sites": [["Ba", "3a", 0, 0, 0], ["Ba", "3a", 0, 0, 0.1478], ["Ba", "3a", 0, 0, 0.4228], ["Ba", "3a", 0, 0, 0.576], ["Nb", "3a", 0, 0, 0.2854], ["Nb", "3a", 0, 0, 0.8642], ["Te", "3a", 0, 0, 0.7063], ["O", "9b", 0.161, 0.839, 0.7402], ["O", "9b", 0.1695, 0.8305, 0.5023], ["O", "9b", 0.1711, 0.8289, 0.9172], ["O", "9b", 0.1721, 0.8279, 0.3299]], "relaxed_in": "r²SCAN", "starting_structure": "a guess, made by putting other elements into another crystal's structure, and relaxing or resizing it with learned potentials"}, "values": {"mean_charges_e": {"Ba": 1.62, "Nb": 2.77, "Te": 3.36, "O": -1.28}, "charges_of_unlike_sites_e": {"Nb1": 2.8, "Nb2": 2.73, "O1": -1.31, "O2": -1.21, "O3": -1.27, "O4": -1.33}, "mean_basin_volumes_Å3": {"Ba": 21.8, "Nb": 9.4, "Te": 8.7, "O": 13.4}}, "ground_state": {"method": "r²SCAN", "program": "our DFT code", "energy_above_hull_meV_per_atom": 1, "magnetic_order": "none"}, "run_times": {"this_property": ["Our DFT code, r²SCAN single point with Bader charges (19 atoms, 196 k-points): 41 s on 4 vCPUs (AMD EPYC)."]}}